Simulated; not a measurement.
{"series": "Local modes of Ga_Si–C_i(0) across hosts", "what_changes": "the host", "about": "These values are gathered from the members' own records, and the series may have further members that aren't given here. A pair of members is compared in the methods that have both. The methods disagree on it if two put it in opposite orders, each by more than any stated margin, and it's otherwise too close to tell if one is within that margin. Signs are counted likewise. A percentage is null where the mean size is within the margin. Agreement between methods doesn't show that they're right.", "quantities": [{"quantity": "the harmonic wavenumber of the highest local vibrational mode of the defect's light atoms and their neighbours, in cm⁻¹", "methods_and_checks": ["Plane-wave PAW DFT in VASP, by finite displacements, in cells of 64 to 224 sites. Each method relaxes the defect itself, on one fixed lattice. A mode counts as local only outside the host's phonon bands, so a defect with none may still vibrate faster than one whose mode lies in a gap between them. Another method's value is for the mode that is highest in r²SCAN, though it may not be that method's own highest. It's r²SCAN's value times their ratio, which may be from a smaller cell or fewer k-points. A small v is a vacancy. For modes of heavier atoms, r²SCAN passed a check against 45 measured lines in semiconductors, with none in an oxide. It found no mode for one. Its harmonic values of the rest were 2.0% off on average and 9% at worst, and its changes between defects in one host were 8% off, with the right sign in 269 of the 270 that were over 3%. HSE06 was about 2% off, and PBEsol and RPBE 3 to 4% too low."], "members": [{"member": "4H-SiC", "note": "In r²SCAN it lies 89% above the host's phonon bands. The light atom with the largest share is C (50%), which is nearest to C at 1.29 Å and Si at 1.79 Å.", "r²SCAN": 1809.0, "HSE06": 1849.0, "PBEsol": 1749.0, "RPBE": 1754.0}, {"member": "silicon", "note": "In r²SCAN it lies 83% above the host's phonon bands. The light atom with the largest share is C (82%), which is nearest to Si at 1.82 Å and Si at 1.82 Å.", "r²SCAN": 948.0, "HSE06": 951.0, "PBEsol": 948.0, "RPBE": 940.0}], "agreement": {"margin": 10.0, "all methods": {"on_each_member's_sign": {"agree": 2, "disagree": 0}, "on_each_pair's_order": {"agree": 1, "disagree": 0}}, "HSE06 against r²SCAN": {"on_each_member's_sign": {"agree": 2, "disagree": 0}, "on_each_pair's_order": {"agree": 1, "disagree": 0}, "mean_difference": 21.5, "mean_absolute_difference_as_percent_of_the_mean_size": 1.6, "mean_absolute_difference_in_changes_between_members_as_percent_of_their_mean_size": 4.3}, "PBEsol against r²SCAN": {"on_each_member's_sign": {"agree": 2, "disagree": 0}, "on_each_pair's_order": {"agree": 1, "disagree": 0}, "mean_difference": -30.0, "mean_absolute_difference_as_percent_of_the_mean_size": 2.2, "mean_absolute_difference_in_changes_between_members_as_percent_of_their_mean_size": 7.0}, "RPBE against r²SCAN": {"on_each_member's_sign": {"agree": 2, "disagree": 0}, "on_each_pair's_order": {"agree": 1, "disagree": 0}, "mean_difference": -31.5, "mean_absolute_difference_as_percent_of_the_mean_size": 2.3, "mean_absolute_difference_in_changes_between_members_as_percent_of_their_mean_size": 5.5}}}]}